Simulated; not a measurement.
{"series": "Reactions with SiH4 in the gas: silylation, by its H–SiH3, at a precursor's dmpd", "what_changes": "the precursor, which may be a fragment of one or the product of its earlier exchanges, and may never have been made", "about": "These values are gathered from the members' own records, and the series may have further members that aren't given here. A pair of members is compared in the methods that have both. The methods disagree on it if two put it in opposite orders, each by more than any stated margin, and it's otherwise too close to tell if one is within that margin. Signs are counted likewise. A percentage is null where the mean size is within the margin. Agreement between methods doesn't show that they're right.", "quantities": [{"quantity": "the reaction's enthalpy at 298 K, in kJ/mol", "methods_and_checks": ["Single points in def2-TZVPD in PySCF, on ωB97X-D3(BJ) structures (or in a few cases ωB97X-V's) that the learned potential OrbMol-v2 proposed, with harmonic thermal terms. Each is one reaction of free molecules in the gas, which was listed by rule, and the pair may react faster in another way. Against measurements on small molecules, ωB97M-V missed three of our five marks. Its reaction enthalpies are off by 7 kJ/mol on average (8%) in 27 cases with no transition metal, which passed, and by 20 (24%) in 14 with one, which missed. Its 16 rates of abstraction are off threefold on average, which passed. Its 12 other rates are off twentyfold, and their changes between like cases by 106%, which missed. The worst are its only two of transition metals: Ti(NMe2)4 with NH3 is ten million times too slow, for no known reason, and Fe(CO)4 with H2, which changes spin, 20,000 times too fast. Its 20 activation energies are off by 7 kJ/mol (42%), which missed. In that order CCSD(T), which lacks that Ti case, is off by 6%, 16%, elevenfold, eightfold and 21%. Four more cases have no calculated rate. Nearly all the rates are of silanes and germanes, and none is of Mo, W, Ru, Rh or Ir, nor of an exchange between centres, a silylation, an addition to an oxo or a transfer of O."], "members": [{"member": "Ru(EtCp)(dmpd) + SiH4 → Ru(EtCp)(SiH3) + Hdmpd (dmpd is 2,4-dimethylpentadienyl, C7H11) (EtCp is ethylcyclopentadienyl, C7H9)", "note": "Its own record has doubts.", "ωB97M-V": 215.0, "PW6B95-D3(BJ)": 209.6, "PBE0-D3(BJ)": 210.0, "r²SCAN-D4": 213.0}, {"member": "Ru(dmpd)2 + SiH4 → Ru(SiH3)(dmpd) + Hdmpd (dmpd is 2,4-dimethylpentadienyl, C7H11)", "note": "Its own record has doubts.", "ωB97M-V": 177.3, "PW6B95-D3(BJ)": 171.1, "PBE0-D3(BJ)": 169.8, "r²SCAN-D4": 174.6}], "agreement": {"margin": 4.0, "all methods": {"on_each_member's_sign": {"agree": 2, "disagree": 0}, "on_each_pair's_order": {"agree": 1, "disagree": 0}}, "PW6B95-D3(BJ) against ωB97M-V": {"on_each_member's_sign": {"agree": 2, "disagree": 0}, "on_each_pair's_order": {"agree": 1, "disagree": 0}, "mean_difference": -5.8, "mean_absolute_difference_as_percent_of_the_mean_size": 3.0, "mean_absolute_difference_in_changes_between_members_as_percent_of_their_mean_size": 2.1}, "PBE0-D3(BJ) against ωB97M-V": {"on_each_member's_sign": {"agree": 2, "disagree": 0}, "on_each_pair's_order": {"agree": 1, "disagree": 0}, "mean_difference": -6.25, "mean_absolute_difference_as_percent_of_the_mean_size": 3.2, "mean_absolute_difference_in_changes_between_members_as_percent_of_their_mean_size": 6.6}, "r²SCAN-D4 against ωB97M-V": {"on_each_member's_sign": {"agree": 2, "disagree": 0}, "on_each_pair's_order": {"agree": 1, "disagree": 0}, "mean_difference": -2.35, "mean_absolute_difference_as_percent_of_the_mean_size": 1.2, "mean_absolute_difference_in_changes_between_members_as_percent_of_their_mean_size": 1.9}}}, {"quantity": "the enthalpy of the fastest path's highest saddle over the free reactants at 298 K, in kJ/mol", "methods_and_checks": ["Single points in def2-TZVPD in PySCF, on ωB97X-D3(BJ) structures (or in a few cases ωB97X-V's) that the learned potential OrbMol-v2 proposed, with harmonic thermal terms. Each is one reaction of free molecules in the gas, which was listed by rule, and the pair may react faster in another way. Against measurements on small molecules, ωB97M-V missed three of our five marks. Its reaction enthalpies are off by 7 kJ/mol on average (8%) in 27 cases with no transition metal, which passed, and by 20 (24%) in 14 with one, which missed. Its 16 rates of abstraction are off threefold on average, which passed. Its 12 other rates are off twentyfold, and their changes between like cases by 106%, which missed. The worst are its only two of transition metals: Ti(NMe2)4 with NH3 is ten million times too slow, for no known reason, and Fe(CO)4 with H2, which changes spin, 20,000 times too fast. Its 20 activation energies are off by 7 kJ/mol (42%), which missed. In that order CCSD(T), which lacks that Ti case, is off by 6%, 16%, elevenfold, eightfold and 21%. Four more cases have no calculated rate. Nearly all the rates are of silanes and germanes, and none is of Mo, W, Ru, Rh or Ir, nor of an exchange between centres, a silylation, an addition to an oxo or a transfer of O."], "members": [{"member": "Ru(EtCp)(dmpd) + SiH4 → Ru(EtCp)(SiH3) + Hdmpd (dmpd is 2,4-dimethylpentadienyl, C7H11) (EtCp is ethylcyclopentadienyl, C7H9)", "note": "Its own record has doubts.", "ωB97M-V": 28.7, "PW6B95-D3(BJ)": 30.7, "PBE0-D3(BJ)": 17.9, "r²SCAN-D4": 21.0}, {"member": "Ru(dmpd)2 + SiH4 → Ru(SiH3)(dmpd) + Hdmpd (dmpd is 2,4-dimethylpentadienyl, C7H11)", "note": "Its own record has doubts.", "ωB97M-V": 57.2, "PW6B95-D3(BJ)": 64.5, "PBE0-D3(BJ)": 45.9, "r²SCAN-D4": 49.5}], "agreement": {"margin": 4.0, "all methods": {"on_each_member's_sign": {"agree": 2, "disagree": 0}, "on_each_pair's_order": {"agree": 1, "disagree": 0}}, "PW6B95-D3(BJ) against ωB97M-V": {"on_each_member's_sign": {"agree": 2, "disagree": 0}, "on_each_pair's_order": {"agree": 1, "disagree": 0}, "mean_difference": 4.65, "mean_absolute_difference_as_percent_of_the_mean_size": 10.8, "mean_absolute_difference_in_changes_between_members_as_percent_of_their_mean_size": 18.6}, "PBE0-D3(BJ) against ωB97M-V": {"on_each_member's_sign": {"agree": 2, "disagree": 0}, "on_each_pair's_order": {"agree": 1, "disagree": 0}, "mean_difference": -11.1, "mean_absolute_difference_as_percent_of_the_mean_size": 25.7, "mean_absolute_difference_in_changes_between_members_as_percent_of_their_mean_size": 1.8}, "r²SCAN-D4 against ωB97M-V": {"on_each_member's_sign": {"agree": 2, "disagree": 0}, "on_each_pair's_order": {"agree": 1, "disagree": 0}, "mean_difference": -7.7, "mean_absolute_difference_as_percent_of_the_mean_size": 17.9, "mean_absolute_difference_in_changes_between_members_as_percent_of_their_mean_size": 0.0}}}]}